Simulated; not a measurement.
{"formula": "La2Co3Sn", "space_group": "R-3m", "property": "orbital make-up of the electronic states", "method": {"name": "r²SCAN, with Löwdin's projections of the states", "program": "our DFT code", "known_error": "In our tests on 61 crystals, our DFT code and VASP agreed within 0.05 eV on a centre and 1 point on a share nine times in ten, but another choice of orbitals often changes a share by 10 to 60% of itself, and typically moves a centre by 0.1 eV, or by 0.3 for an early metal's d and 0.7 for a metal's p."}, "notes": ["Our DFT code projects the states on free atoms' orbitals, made orthogonal by Löwdin's method, and our own script averages over energy, so counts and shares are approximate.", "A shell's centre is the mean energy of the middle 80% of its filled states, over all its element's atoms, and its marks are the means around their 10% and 90% points. Its count includes its share of the bonds, so a formally empty shell has one too.", "Energies are from the Fermi level, and states are counted down to −12 eV, or −17 for La 5d, Sn 5s and Sn 5p. A shell may have gaps between its marks, so its centre is a mean and needn't be a level. Weight in a distant band can pull a mark far out, and the centre too.", "Densities of states are of both spins, and are converged to about 5%, except beside narrow peaks and in dips. Those at the Fermi level are averaged over about 0.1 eV, so beside a steep edge they take in its tail.", "The rest of the states lies in shells that aren't named, such as most elements' outer s, or in no orbital, as between the atoms. Most metals' empty p shells aren't projected on, so their neighbours' counts and shares take in part of that weight.", "The d shell of La is wide enough to take in part of the neighbours' states, so its weight in the filled states and at the Fermi level can be too high.", "The f shell of La is empty in the free atom, so its count is mixed in from other states, and its weight in the filled states and at the Fermi level depends much on the projection.", "These states are calculated without spin–orbit coupling, which would split Sn 5p.", "The remaining notes are on the crystal's structure and ground state.", "r²SCAN can give a metal moments that are too large, or that the real one lacks, and can choose the wrong order."], "caution": "The crystal's structure or ground state is in some doubt; see the notes after the results.", "values": {"filled_shells": {"La 5d": {"electrons_per_atom": 2.5, "centre_eV": -2.23, "lower_mark_eV": -5.7, "upper_mark_eV": -0.5}, "La 4f": {"electrons_per_atom": 0.2, "centre_eV": -1.45, "lower_mark_eV": -3.5, "upper_mark_eV": -0.3}, "Co 3d": {"electrons_per_atom": 7.7, "centre_eV": -2.3, "lower_mark_eV": -3.6, "upper_mark_eV": -0.9}, "Sn 5s": {"electrons_per_atom": 1.3, "centre_eV": -7.82, "lower_mark_eV": -8.5, "upper_mark_eV": -3.8}, "Sn 5p": {"electrons_per_atom": 3.0, "centre_eV": -2.75, "lower_mark_eV": -5.1, "upper_mark_eV": -0.7}}, "states_at_the_fermi_level_per_eV_per_atom": 0.72, "mean_states_per_eV_per_atom_in_ranges_from_the_fermi_level": {"−1.5 to 0 eV": 1.1, "−0.3 to 0 eV": 0.72, "0 to 0.3 eV": 0.77, "0 to 1.5 eV": 0.96}, "shares_at_the_fermi_level_percent": {"Co 3d": 44, "La 5d": 31, "Sn 5p": 9, "La 4f": 4, "Sn 5s": 1, "the rest": 12}, "states_at_the_fermi_level_per_eV_per_atom_of_its_element": {"La 5d": 0.68, "La 4f": 0.088, "Co 3d": 0.63, "Sn 5s": 0.022, "Sn 5p": 0.37}}, "structure": {"cell": {"a": 5.419, "c": 14.192}, "sites": [["La", "6c", 0, 0, 0.3893], ["Co", "9d", 0.5, 0, 0.5], ["Sn", "3a", 0, 0, 0]], "relaxed_in": "r²SCAN", "starting_structure": "a guess, made by putting other elements into a known structure and scaling its cell"}, "ground_state": {"method": "r²SCAN", "program": "our DFT code", "energy_above_hull_meV_per_atom": 309, "magnetic_order": "ferromagnetic"}, "notes_on_the_results": {"notes": ["Within 1.5 eV of the Fermi level the density of states, per eV and atom and averaged over about 0.1 eV, is highest (1.75) at −1.45 eV. Within 1.5 eV of the Fermi level it is lowest (0.70) at −0.05 eV.", "The remaining notes are on the crystal's structure and ground state.", "The crystal's relaxation moved far from the starting structure."]}, "run_times": {"this_property": ["Our DFT code, r²SCAN single point with density of states (6 atoms, 8×8×8 k-mesh, 15×15×15 k-mesh for the density of states, spin-polarised): 34 s on 16 vCPUs (AMD EPYC)."]}}